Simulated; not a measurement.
{"material": "P-4m2 InGaP₂(112) [zincblende (110)] on Pnma LaGaO₃(100)", "family": "junctions of semiconductors and insulators", "design": {"substrate": "LaGaO3", "film": "InGaP2", "fit": 1}, "method": "One abrupt interface between two stoichiometric slabs in vacuum, at 0 K, with the film strained to the substrate. Indices are on the axes of each space group's standard setting. Each crystal was relaxed beforehand in r²SCAN+rVV10 in VASP. The learned potential PET-MAD ranked its faces and endings, and with D3 chose the arrangement, and but for magnetic metals and some other magnets set the film's thinning and inner displacements and each slab's far face, which DFT holds as they are. r²SCAN+rVV10 in our DFT code (PAW, 480 eV, dipole correction) relaxed up to 6 Å on each side of the interface, and the same atoms of each slab alone, for up to three pairs of endings. The values are those of the pair with the highest work of separation less the cost of its two cuts, which is the potential's less what the bare slabs gain in DFT. Band edges are those of the unstrained bulk crystals in HSE06, plus any spin–orbit shift from r²SCAN in VASP, lined up by the atoms' potentials in each slab's middle, and followed to the interface along any field there.", "check_against_measurements": {"summary": "The valence offsets were compared with published measurements on 103 pairs, whatever face was measured, and the conduction offsets on 40, many of them derived from measured gaps. They were 0.91 and 0.93 eV off (root mean square). Half of the valence offsets were within 0.38 eV, but 19 missed by over 1 eV, and the worst by 3.9 eV. Sorted afterwards, those with a face that is said to be made neutral by a partly filled plane, or with a warning of a field, did no better than predicting no change, and those with a gap of over 6 eV were about 1.2 eV off. The work and the dipole are unchecked. About a fifth of the library was added after this comparison: most of its magnets, ordered alloys and semimetals, every crystal of over 24 atoms, and those with Pr, Nd or a noble gas.", "properties": {"valence offset": {"bar": "missed, with a mean error in a change of 0.92 eV, against a bar of 0.35 and 1.76 for predicting no change", "least_change_taken_as_resolved": "0.95 eV"}, "conduction offset": {"bar": "missed, with a mean error in a change of 0.70 eV, against a bar of 0.35 and 1.42 for predicting no change", "least_change_taken_as_resolved": "0.95 eV"}}}, "warnings": ["InGaP₂ is a small ordered cell, which stands for a crystal whose mixed atoms are usually disordered. Its gap and band edges may differ from a random one's by a few tenths of an eV.", "Nothing tests how far the two crystals would react in time, or whether this interface could be grown. Other faces, endings or oxygen contents can give very different values."], "caution": "Some of these results are doubtful; see the notes after them.", "substrate": {"formula": "LaGaO3", "space_group": "Pnma", "lattice_lengths_A": [5.491, 7.771, 5.51], "face": "(100)", "cells_in_the_ending": 1, "outer_planes_before_relaxing": "O₂, La₂Ga₂O₂ at 1.2 Å, O₄ at 2.6 Å (the cut goes through a plane of O₄, and leaves it partly filled, with O₂)", "on_the_relaxed_bare_face": "each element's outermost atom lies at a depth of 0.0 Å for O, 0.8 Å for La and 1.0 Å for Ga", "hse06_gap_eV": 5.5, "r2scan_rvv10_gap_without_spin_orbit_coupling_eV": 4.46, "spin_orbit_coupling_included": true, "bare_ionisation_energy_eV": 7.53, "bare_electron_affinity_eV": 2.03}, "film": {"formula": "InGaP2", "space_group": "P-4m2", "lattice_lengths_A": [3.985, 3.985, 5.709], "face": "(112)", "cells_in_the_ending": 1, "outer_planes_before_relaxing": "InGaP₂, InGaP₂ at 2.1 Å", "on_the_relaxed_bare_face": "each element's outermost atom lies at a depth of 0.0 Å for P, 0.7 Å for In and 0.8 Å for Ga", "note": "The lattice lengths are the unstrained crystal's, and the bare levels the strained film's.", "hse06_gap_eV": 1.78, "r2scan_rvv10_gap_without_spin_orbit_coupling_eV": 1.39, "spin_orbit_coupling_included": true, "bare_ionisation_energy_eV": 5.49, "bare_electron_affinity_eV": 3.71}, "fit": "1 cell of InGaP₂(112) on 1 of LaGaO₃(100), with [1-10] along [001], in 42.8 Å² and 114 atoms; the film is strained by −2.2% and −3.1% in the plane and +1.8% along its normal", "values": {"valence_offset_eV": 3.44, "conduction_offset_eV": -0.29, "work_of_separation_J_per_m2": 1.45, "shortest_distance_across_A": 1.96, "interface_dipole_eV": 1.39, "alignment": "straddling (type I), with the lower conduction edge in InGaP₂ and the higher valence edge in InGaP₂"}, "standard_errors": {}, "definitions": {"valence_offset_eV": "The film's valence edge less the substrate's.", "conduction_offset_eV": "The film's conduction edge less the substrate's.", "work_of_separation_J_per_m2": "The energy to part the interface into two relaxed slabs, with the film still strained.", "shortest_distance_across_A": "The shortest distance between an atom of the substrate and one of the film.", "interface_dipole_eV": "How far joining raises the film's levels against the substrate's, from where a common vacuum level puts them."}, "search": ["the learned potential PET-MAD, with D3's dispersion, relaxed 48 placings of 2 pairs of endings, and has a work of separation of 1.51 J/m² for this one", "LaGaO₃ ends, before relaxing and in one cell of its face, in O₂, La₂Ga₂O₂ at 1.2 Å, O₄ at 2.6 Å (the cut goes through a plane of O₄, and leaves it partly filled, with O₂)", "InGaP₂ ends, before relaxing and in one cell of its face, in InGaP₂, InGaP₂ at 2.1 Å", "InGaP₂'s indices are on its ordered cell's axes, and its (112) is the (110) face of its parent zincblende"], "other_endings": ["in the same DFT with LaGaO₃ ending in O₂, La₂Ga₂O₂ at 1.5 Å, O₄ at 2.9 Å (the cut goes through a plane of O₄, and leaves it partly filled, with O₂), which ranks 0.56 J/m² behind: valence offset +2.98 eV, conduction offset −0.74 eV, dipole +1.02 eV and work of separation 0.92 J/m², with a bare ionisation energy of 7.45 eV for LaGaO₃ and P–O nearest across (its joined cell's furthest atom, of O, moved 1.44 Å; less sure, for a rearranged joined cell, a rearranged bare slab and the start of a reaction or of mixing)"], "bonding": "shortest distance across 1.96 Å (Ga–O, the film's atom first); contacts within 1.17 times their covalent radii and 0.7 Å of both atoms' shortest: Ga–O 2.3 per nm² at 1.96 Å, In–O 2.3 per nm² at 2.20 Å, P–La 4.7 per nm² at 3.06–3.17 Å", "structure": {"cell_A": [[5.51, 0.0, 0.0], [0.0, 7.771, 0.0], [0.0, 0.0, 56.0]], "symbols": "O O La O Ga Ga O La O O O O La O Ga Ga O La O O O O La O Ga Ga O La O O O O La O Ga Ga O La O O O O La O Ga Ga O La O O O O La O Ga Ga O La O O O O La O Ga Ga O La O O P In Ga P P In Ga P P In Ga P P In Ga P P In Ga P P In Ga P P In Ga P P In Ga P P In Ga P P In Ga P P In Ga P", "substrate_atoms": 70, "positions_from_the_learned_potential_A": [[1.03, 3.97, 7.51], [1.03, 7.69, 7.51], [0.16, 1.94, 8.36], [3.16, 5.83, 8.36], [2.61, 7.7, 8.55], [2.61, 3.96, 8.55], [2.6, 1.94, 8.54], [0.06, 5.83, 8.57], [4.29, 3.67, 9.61], [4.29, 0.22, 9.61], [1.59, 4.15, 10.14], [1.59, 7.5, 10.14], [2.84, 1.94, 11.07], [5.15, 5.83, 11.22], [5.51, 7.76, 11.23], [5.51, 3.9, 11.23], [0.35, 1.94, 11.21], [2.75, 5.83, 11.42], [4.01, 3.6, 12.47], [4.01, 0.29, 12.47], [1.23, 4.17, 12.77], [1.23, 7.48, 12.77], [5.48, 1.94, 13.88], [3.14, 5.83, 13.95], [2.76, 0.0, 14.0], [2.76, 3.89, 14.0], [2.37, 1.94, 14.05], [0.03, 5.83, 14.12], [4.28, 3.6, 15.22], [4.28, 0.29, 15.22], [1.52, 4.17, 15.52], [1.52, 7.48, 15.52], [2.78, 1.94, 16.62], [5.13, 5.83, 16.69], [0.0, 0.0, 16.74], [0.0, 3.89, 16.74], [0.38, 1.94, 16.79], [2.73, 5.83, 16.86], [3.99, 3.6, 17.97], [3.99, 0.29, 17.97], [1.23, 4.17, 18.26], [1.23, 7.48, 18.26], [5.48, 1.94, 19.37], [3.14, 5.83, 19.44], [2.76, 0.0, 19.49], [2.76, 3.89, 19.49], [2.37, 1.94, 19.54], [0.03, 5.83, 19.61], [4.29, 3.65, 20.71], [4.31, 0.23, 20.68], [1.53, 4.12, 21.06], [1.54, 7.53, 21.06], [2.78, 1.95, 22.07], [5.22, 5.82, 22.21], [0.0, 0.01, 22.26], [0.0, 3.88, 22.26], [0.33, 1.94, 22.31], [2.78, 5.82, 22.27], [3.94, 3.65, 23.38], [3.91, 0.22, 23.32], [1.04, 4.11, 24.01], [1.03, 7.54, 24.0], [5.42, 1.94, 24.94], [2.99, 5.83, 24.68], [2.75, 0.04, 24.81], [2.74, 3.84, 24.84], [2.34, 1.93, 24.72], [5.3, 5.83, 25.18], [4.06, 3.75, 26.19], [4.18, 0.14, 26.08], [1.67, 6.16, 48.49], [2.8, 4.08, 47.78], [2.73, 0.28, 47.73], [1.43, 2.09, 48.3], [4.48, 0.31, 46.19], [0.43, 6.06, 46.25], [0.38, 2.17, 46.16], [4.5, 4.04, 45.98], [1.73, 2.22, 44.18], [3.16, 0.19, 44.05], [3.12, 4.11, 44.04], [1.69, 5.96, 44.02], [4.49, 4.15, 42.13], [0.42, 2.13, 42.04], [0.39, 6.02, 42.04], [4.49, 0.1, 41.94], [1.74, 6.07, 40.09], [3.17, 4.05, 40.0], [3.15, 0.16, 39.99], [1.74, 2.02, 39.9], [4.49, 0.22, 38.04], [0.42, 5.96, 37.95], [0.39, 2.08, 37.95], [4.49, 3.94, 37.86], [1.74, 2.14, 36.0], [3.17, 0.11, 35.91], [3.15, 4.0, 35.91], [1.74, 5.85, 35.82], [4.49, 4.05, 33.96], [0.42, 2.03, 33.87], [0.39, 5.91, 33.87], [4.49, 0.0, 33.78], [1.71, 5.97, 31.91], [3.18, 3.96, 31.82], [3.13, 0.05, 31.84], [1.74, 1.93, 31.74], [4.52, 0.12, 29.94], [0.45, 5.86, 29.72], [0.4, 1.99, 29.78], [4.49, 3.84, 29.71], [1.49, 2.06, 27.72], [3.05, 0.12, 27.94], [3.04, 3.82, 27.85], [1.74, 5.77, 27.58]], "relaxed_positions_A": [[1.03, 3.97, 7.51], [1.03, 7.69, 7.51], [0.16, 1.94, 8.36], [3.16, 5.83, 8.36], [2.61, 7.7, 8.55], [2.61, 3.96, 8.55], [2.6, 1.94, 8.54], [0.06, 5.83, 8.57], [4.29, 3.67, 9.61], [4.29, 0.22, 9.61], [1.59, 4.15, 10.14], [1.59, 7.5, 10.14], [2.84, 1.94, 11.07], [5.15, 5.83, 11.22], [5.51, 7.76, 11.23], [5.51, 3.9, 11.23], [0.35, 1.94, 11.21], [2.75, 5.83, 11.42], [4.01, 3.6, 12.47], [4.01, 0.29, 12.47], [1.23, 4.17, 12.77], [1.23, 7.48, 12.77], [5.48, 1.94, 13.88], [3.14, 5.83, 13.95], [2.76, 0.0, 14.0], [2.76, 3.89, 14.0], [2.37, 1.94, 14.05], [0.03, 5.83, 14.12], [4.28, 3.6, 15.22], [4.28, 0.29, 15.22], [1.52, 4.17, 15.52], [1.52, 7.48, 15.52], [2.78, 1.94, 16.62], [5.13, 5.83, 16.69], [0.0, 0.0, 16.74], [0.0, 3.89, 16.74], [0.38, 1.94, 16.79], [2.73, 5.83, 16.86], [3.99, 3.6, 17.97], [3.99, 0.29, 17.97], [1.23, 4.17, 18.26], [1.23, 7.48, 18.26], [5.48, 1.94, 19.37], [3.14, 5.83, 19.44], [2.76, 0.0, 19.49], [2.76, 3.89, 19.49], [2.37, 1.94, 19.54], [0.03, 5.83, 19.61], [4.29, 3.64, 20.69], [4.31, 0.25, 20.66], [1.54, 4.13, 21.05], [1.55, 7.52, 21.06], [2.77, 1.95, 22.07], [5.21, 5.82, 22.17], [0.0, 0.0, 22.25], [-0.0, 3.88, 22.26], [0.34, 1.94, 22.29], [2.77, 5.82, 22.3], [3.94, 3.65, 23.36], [3.91, 0.22, 23.3], [1.06, 4.13, 23.99], [1.04, 7.53, 23.99], [5.43, 1.94, 24.95], [3.01, 5.83, 24.7], [2.77, 0.04, 24.81], [2.75, 3.84, 24.84], [2.35, 1.93, 24.71], [5.32, 5.83, 25.23], [4.08, 3.74, 26.18], [4.2, 0.14, 26.07], [1.67, 6.16, 48.51], [2.8, 4.08, 47.8], [2.73, 0.28, 47.75], [1.43, 2.09, 48.32], [4.47, 0.31, 46.22], [0.42, 6.06, 46.27], [0.38, 2.17, 46.18], [4.5, 4.04, 46.0], [1.72, 2.23, 44.2], [3.16, 0.19, 44.07], [3.12, 4.11, 44.06], [1.68, 5.96, 44.04], [4.49, 4.16, 42.15], [0.41, 2.13, 42.06], [0.39, 6.02, 42.06], [4.49, 0.1, 41.97], [1.73, 6.07, 40.11], [3.17, 4.05, 40.02], [3.15, 0.16, 40.01], [1.73, 2.02, 39.92], [4.49, 0.22, 38.06], [0.41, 5.96, 37.97], [0.39, 2.08, 37.97], [4.49, 3.94, 37.88], [1.73, 2.14, 36.02], [3.17, 0.11, 35.93], [3.15, 4.0, 35.93], [1.73, 5.86, 35.84], [4.49, 4.05, 33.98], [0.41, 2.03, 33.89], [0.39, 5.92, 33.89], [4.49, 0.0, 33.8], [1.71, 5.98, 31.92], [3.17, 3.97, 31.85], [3.14, 0.06, 31.86], [1.74, 1.93, 31.75], [4.51, 0.13, 29.93], [0.45, 5.86, 29.73], [0.41, 2.0, 29.79], [4.5, 3.84, 29.72], [1.48, 2.08, 27.7], [3.04, 0.13, 27.94], [3.07, 3.81, 27.86], [1.75, 5.76, 27.58]], "largest_force_eV_per_A": 0.037}, "notes_on_the_results": {"warnings": ["LaGaO₃'s bare levels, and so the dipole, are those of its partly filled plane, and may be far from a real surface's. So may the line-up, where the crystals hardly bond."]}, "run_times": ["structure search with the learned potential PET-MAD and D3 (114 atoms): 306 s on 16 vCPUs (AMD EPYC).", "r²SCAN+rVV10 potentials and edges of a bulk crystal in our DFT code, 2 runs (4 to 20 atoms): 5 to 6 s each on 16 vCPUs (AMD EPYC).", "HSE06 band edges of a bulk crystal in our DFT code (20 atoms): 12 s on 60 vCPUs (AMD EPYC).", "HSE06 band edges of a bulk crystal in our DFT code (4 atoms): 8 s on 16 vCPUs (AMD EPYC).", "r²SCAN+rVV10 relaxation of a slab in our DFT code, 5 runs (44 to 114 atoms): 56 to 500 s each on 16 vCPUs (Intel Xeon).", "r²SCAN+rVV10 single point of a slab in our DFT code, 5 runs (44 to 114 atoms): 54 to 265 s each on 16 vCPUs (Intel Xeon)."]}